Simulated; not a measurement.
{"material": "Pnma YF₃(111) on F-43m ScAuSn(110)", "family": "junctions of semiconductors and insulators", "design": {"substrate": "ScAuSn", "film": "YF3", "fit": 1}, "method": "One abrupt interface between two stoichiometric slabs in vacuum, at 0 K, with the film strained to the substrate. Indices are on the axes of each space group's standard setting. Each crystal was relaxed beforehand in r²SCAN+rVV10 in VASP. The learned potential PET-MAD ranked its faces and endings, and with D3 chose the arrangement, and but for magnetic metals and some other magnets set the film's thinning and inner displacements and each slab's far face, which DFT holds as they are. r²SCAN+rVV10 in our DFT code (PAW, 480 eV, dipole correction) relaxed up to 6 Å on each side of the interface, and the same atoms of each slab alone, for up to three pairs of endings. The values are those of the pair with the highest work of separation less the cost of its two cuts, which is the potential's less what the bare slabs gain in DFT. Band edges are those of the unstrained bulk crystals in HSE06, plus any spin–orbit shift from r²SCAN in VASP, lined up by the atoms' potentials in each slab's middle, and followed to the interface along any field there.", "check_against_measurements": {"summary": "The valence offsets were compared with published measurements on 103 pairs, whatever face was measured, and the conduction offsets on 40, many of them derived from measured gaps. They were 0.91 and 0.93 eV off (root mean square). Half of the valence offsets were within 0.38 eV, but 19 missed by over 1 eV, and the worst by 3.9 eV. Sorted afterwards, those with a face that is said to be made neutral by a partly filled plane, or with a warning of a field, did no better than predicting no change, and those with a gap of over 6 eV were about 1.2 eV off. The work and the dipole are unchecked. About a fifth of the library was added after this comparison: most of its magnets, ordered alloys and semimetals, every crystal of over 24 atoms, and those with Pr, Nd or a noble gas.", "properties": {"valence offset": {"bar": "missed, with a mean error in a change of 0.92 eV, against a bar of 0.35 and 1.76 for predicting no change", "least_change_taken_as_resolved": "0.95 eV"}, "conduction offset": {"bar": "missed, with a mean error in a change of 0.70 eV, against a bar of 0.35 and 1.42 for predicting no change", "least_change_taken_as_resolved": "0.95 eV"}}}, "known_limit": "Our DFT code often warns that a k-mesh, which is shifted off Γ, lacks the crystal's symmetry. For 107 bulk crystals with that warning, the HSE06 gaps were within 0.1 eV of VASP's. Its effect on the slabs is untested.", "warnings": ["Nothing tests how far the two crystals would react in time, or whether this interface could be grown. Other faces, endings or oxygen contents can give very different values."], "caution": "Some of these results are doubtful; see the notes after them.", "substrate": {"formula": "ScAuSn", "space_group": "F-43m", "lattice_lengths_A": [6.45, 6.45, 6.45], "face": "(110)", "cells_in_the_ending": 1, "outer_planes_before_relaxing": "ScAuSn, ScAuSn at 2.3 Å", "on_the_relaxed_bare_face": "each element's outermost atom lies at a depth of 0.0 Å for Sn, 0.3 Å for Sc and 0.3 Å for Au", "hse06_gap_eV": 0.16, "r2scan_rvv10_gap_without_spin_orbit_coupling_eV": 0.22, "spin_orbit_coupling_included": true, "bare_ionisation_energy_eV": 4.16, "bare_electron_affinity_eV": 4.01}, "film": {"formula": "YF3", "space_group": "Pnma", "lattice_lengths_A": [6.37, 6.835, 4.34], "face": "(111)", "cells_in_the_ending": 1, "outer_planes_before_relaxing": "F, F₃ at 0.5 Å, YF₂ at 1.1 Å, Y at 1.4 Å (the cut goes through a plane of F₂, and leaves it partly filled, with F)", "on_the_relaxed_bare_face": "each element's outermost atom lies at a depth of 0.0 Å for F and 1.0 Å for Y", "note": "The lattice lengths are the unstrained crystal's, and the bare levels the strained film's.", "hse06_gap_eV": 10.31, "r2scan_rvv10_gap_without_spin_orbit_coupling_eV": 8.72, "spin_orbit_coupling_included": true, "bare_ionisation_energy_eV": 10.36, "bare_electron_affinity_eV": 0.05}, "fit": "1 cell of YF₃(111) on 2 of ScAuSn(110), with [01-1] along [1-1-2], in 58.8 Å² and 156 atoms; the film is strained by +2.6% and −3.6% in the plane and +0.9% along its normal", "values": {"valence_offset_eV": -7.14, "conduction_offset_eV": 3.01, "work_of_separation_J_per_m2": 1.2, "shortest_distance_across_A": 2.07, "interface_dipole_eV": -0.94, "alignment": "straddling (type I), with the lower conduction edge in ScAuSn and the higher valence edge in ScAuSn"}, "standard_errors": {}, "definitions": {"valence_offset_eV": "The film's valence edge less the substrate's.", "conduction_offset_eV": "The film's conduction edge less the substrate's.", "work_of_separation_J_per_m2": "The energy to part the interface into two relaxed slabs, with the film still strained.", "shortest_distance_across_A": "The shortest distance between an atom of the substrate and one of the film.", "interface_dipole_eV": "How far joining raises the film's levels against the substrate's, from where a common vacuum level puts them."}, "search": ["the learned potential PET-MAD, with D3's dispersion, relaxed 32 placings, and has a work of separation of 1.33 J/m² for this one", "ScAuSn ends, before relaxing and in one cell of its face, in ScAuSn, ScAuSn at 2.3 Å", "YF₃ ends, before relaxing and in one cell of its face, in F, F₃ at 0.5 Å, YF₂ at 1.1 Å, Y at 1.4 Å (the cut goes through a plane of F₂, and leaves it partly filled, with F)"], "other_endings": [], "bonding": "shortest distance across 2.07 Å (F–Sc, the film's atom first); contacts within 1.17 times their covalent radii and 0.7 Å of both atoms' shortest: F–Sc 5.1 per nm² at 2.07–2.13 Å, Y–Sn 3.4 per nm² at 3.20–3.56 Å, Y–Au 1.7 per nm² at 3.23 Å", "structure": {"cell_A": [[4.561, 6.45, 0.0], [-4.561, 6.45, 0.0], [0.0, 0.0, 56.0]], "symbols": "Sc Au Sn Sc Au Sn Sc Au Sn Sc Au Sn Sc Au Sn Sc Au Sn Sc Au Sn Sc Au Sn Sc Au Sn Sc Au Sn Sc Au Sn Sc Au Sn Sc Au Sn Sc Au Sn Sc Au Sn Sc Au Sn Sc Au Sn Sc Au Sn Sc Au Sn Sc Au Sn F F F F Y F F Y Y F F Y F F F F F F F F Y F F Y Y F F Y F F F F F F F F Y F F Y Y F F Y F F F F F F F F Y F F Y Y F F Y F F F F F F F F Y F F Y Y F F Y F F F F F F F F Y F F Y Y F F Y F F F F", "substrate_atoms": 60, "positions_from_the_learned_potential_A": [[2.28, 3.28, 7.49], [-0.0, 4.96, 7.44], [-2.29, 6.58, 7.16], [0.0, 0.0, 9.65], [-2.28, 8.03, 9.68], [-0.0, 3.2, 9.67], [2.28, 3.22, 11.95], [0.0, 4.84, 11.95], [-2.28, 6.45, 11.95], [-0.0, 6.45, 14.23], [-2.28, 8.06, 14.23], [0.0, 3.22, 14.23], [2.28, 3.22, 16.51], [-0.0, 11.29, 16.51], [-2.28, 6.45, 16.51], [0.0, 0.0, 18.79], [-2.28, 8.06, 18.79], [-0.0, 9.67, 18.79], [2.28, 3.22, 21.07], [0.0, 4.84, 21.07], [-2.28, 6.45, 21.07], [0.0, 0.0, 23.35], [-2.28, 8.06, 23.35], [0.0, 3.22, 23.35], [2.27, 3.24, 25.62], [0.02, 4.85, 25.71], [-2.26, 6.39, 25.61], [4.45, 6.47, 27.85], [-2.31, 8.02, 27.76], [0.1, 3.21, 28.04], [-2.28, 3.28, 7.49], [-0.0, 11.41, 7.44], [2.28, 6.58, 7.16], [0.0, 6.45, 9.65], [2.28, 8.03, 9.68], [-0.0, 9.65, 9.67], [-2.28, 3.22, 11.95], [0.0, 11.29, 11.95], [2.28, 6.45, 11.95], [4.56, 6.45, 14.23], [2.28, 8.06, 14.23], [0.0, 9.67, 14.23], [-2.28, 3.22, 16.51], [-0.0, 4.84, 16.51], [2.28, 6.45, 16.51], [0.0, 6.45, 18.79], [2.28, 8.06, 18.79], [-0.0, 3.22, 18.79], [2.28, 9.67, 21.07], [0.0, 11.29, 21.07], [2.28, 6.45, 21.07], [0.0, 6.45, 23.35], [2.28, 8.06, 23.35], [0.0, 9.67, 23.35], [-2.26, 3.28, 25.57], [-0.01, 11.3, 25.58], [2.25, 6.45, 25.65], [0.07, 6.41, 28.18], [2.26, 8.3, 27.75], [-0.09, 9.7, 27.87], [0.02, 9.69, 48.84], [-0.85, 1.92, 48.56], [-2.31, 8.03, 48.21], [0.23, 6.99, 48.36], [1.7, 8.45, 47.8], [-0.09, 4.41, 47.57], [-2.72, 4.4, 47.79], [-0.39, 11.18, 47.33], [-1.45, 6.15, 47.16], [-3.83, 6.55, 47.04], [2.58, 6.41, 46.97], [0.68, 2.42, 46.89], [2.33, 3.92, 46.51], [0.29, 9.27, 46.24], [-1.5, 2.59, 46.14], [-2.0, 7.88, 45.7], [0.17, 6.54, 45.67], [-0.46, 11.65, 45.16], [-2.16, 5.21, 45.13], [0.36, 3.91, 44.98], [1.91, 5.44, 44.66], [0.12, 1.35, 44.51], [1.87, 7.72, 44.39], [-0.35, 8.28, 44.23], [-1.36, 3.01, 43.88], [0.98, 10.02, 43.75], [-1.86, 9.93, 43.6], [-3.65, 5.86, 43.48], [-2.06, 7.38, 43.15], [0.42, 6.17, 43.06], [3.27, 6.1, 42.95], [-1.83, 4.86, 42.51], [0.27, 3.47, 42.41], [-0.27, 8.68, 41.97], [2.57, 8.61, 41.86], [0.49, 0.95, 41.76], [-2.47, 8.92, 41.45], [0.3, 11.3, 41.32], [2.03, 4.75, 41.19], [-0.18, 5.29, 41.04], [3.33, 6.49, 40.66], [1.12, 7.03, 40.52], [-1.72, 6.93, 40.39], [1.06, 9.31, 40.26], [-1.91, 4.38, 39.95], [0.57, 3.18, 39.85], [-1.14, 9.55, 39.74], [2.88, 8.31, 39.3], [-4.14, 6.92, 39.2], [-0.12, 5.68, 38.76], [2.72, 5.61, 38.65], [0.64, 10.85, 38.56], [-2.32, 5.93, 38.24], [0.45, 8.31, 38.12], [-2.39, 8.21, 37.99], [-0.04, 2.29, 37.84], [-1.08, 9.94, 37.46], [1.27, 4.03, 37.32], [-1.57, 3.93, 37.19], [1.21, 6.31, 37.06], [2.8, 7.83, 36.75], [-3.84, 6.63, 36.65], [-0.99, 6.56, 36.54], [3.03, 5.32, 36.1], [0.57, 10.38, 36.0], [0.02, 2.69, 35.56], [-1.69, 9.06, 35.45], [0.81, 7.86, 35.31], [2.39, 9.4, 35.09], [0.58, 5.31, 34.86], [-2.23, 5.23, 34.77], [0.1, 12.25, 34.67], [-0.91, 6.97, 34.27], [-3.15, 7.51, 34.08], [3.12, 7.4, 33.94], [1.35, 3.36, 33.9], [2.95, 4.85, 33.53], [0.89, 10.11, 33.46], [-0.87, 3.46, 33.27], [-1.45, 8.75, 32.86], [0.72, 7.42, 32.63], [-4.37, 6.18, 32.35], [-1.48, 5.96, 32.31], [0.92, 4.83, 32.07], [2.56, 6.34, 31.74], [0.74, 2.32, 31.59], [2.43, 8.6, 31.17], [0.22, 9.41, 31.49], [-0.81, 3.94, 31.04], [-2.99, 4.57, 30.81], [-1.3, 10.84, 30.95], [-2.83, 6.93, 30.85], [-0.99, 8.01, 30.43], [1.39, 6.39, 29.79], [4.26, 6.63, 29.9], [-1.19, 5.69, 29.67]], "relaxed_positions_A": [[2.28, 3.28, 7.49], [-0.0, 4.96, 7.44], [-2.29, 6.58, 7.16], [0.0, 0.0, 9.65], [-2.28, 8.03, 9.68], [-0.0, 3.2, 9.67], [2.28, 3.22, 11.95], [0.0, 4.84, 11.95], [-2.28, 6.45, 11.95], [0.0, 6.45, 14.23], [-2.28, 8.06, 14.23], [0.0, 3.22, 14.23], [2.28, 3.22, 16.51], [0.0, 11.29, 16.51], [-2.28, 6.45, 16.51], [0.0, 0.0, 18.79], [-2.28, 8.06, 18.79], [0.0, 9.67, 18.79], [2.28, 3.22, 21.07], [0.0, 4.84, 21.07], [-2.28, 6.45, 21.07], [0.0, 0.0, 23.35], [-2.28, 8.06, 23.35], [0.0, 3.22, 23.35], [2.28, 3.25, 25.63], [0.01, 4.86, 25.68], [-2.26, 6.39, 25.61], [4.43, 6.46, 27.85], [-2.34, 7.97, 27.78], [0.09, 3.2, 27.96], [-2.28, 3.28, 7.49], [-0.0, 11.41, 7.44], [2.28, 6.58, 7.16], [0.0, 6.45, 9.65], [2.28, 8.03, 9.68], [-0.0, 9.65, 9.67], [-2.28, 3.22, 11.95], [0.0, 11.29, 11.95], [2.28, 6.45, 11.95], [4.56, 6.45, 14.23], [2.28, 8.06, 14.23], [0.0, 9.67, 14.23], [-2.28, 3.22, 16.51], [0.0, 4.84, 16.51], [2.28, 6.45, 16.51], [0.0, 6.45, 18.79], [2.28, 8.06, 18.79], [0.0, 3.22, 18.79], [2.28, 9.67, 21.07], [0.0, 11.29, 21.07], [2.28, 6.45, 21.07], [0.0, 6.45, 23.35], [2.28, 8.06, 23.35], [0.0, 9.67, 23.35], [-2.27, 3.26, 25.6], [-0.0, 11.3, 25.58], [2.25, 6.44, 25.63], [0.02, 6.42, 28.15], [2.22, 8.25, 27.75], [-0.11, 9.7, 27.89], [0.0, 9.71, 48.81], [-0.87, 1.94, 48.53], [-2.32, 8.06, 48.17], [0.21, 7.02, 48.32], [1.69, 8.47, 47.77], [-0.1, 4.43, 47.54], [-2.73, 4.43, 47.76], [-0.4, 11.2, 47.3], [-1.47, 6.18, 47.13], [-3.84, 6.57, 47.0], [2.57, 6.43, 46.94], [0.67, 2.44, 46.86], [2.31, 3.95, 46.47], [0.28, 9.29, 46.21], [-1.51, 2.61, 46.11], [-2.02, 7.91, 45.67], [0.16, 6.56, 45.63], [-0.47, 11.67, 45.12], [-2.17, 5.24, 45.09], [0.34, 3.93, 44.94], [1.89, 5.46, 44.63], [0.11, 1.37, 44.48], [1.86, 7.75, 44.35], [-0.36, 8.3, 44.2], [-1.37, 3.03, 43.85], [0.97, 10.04, 43.72], [-1.88, 9.95, 43.57], [-3.66, 5.89, 43.45], [-2.07, 7.4, 43.12], [0.41, 6.19, 43.02], [3.26, 6.12, 42.91], [-1.85, 4.88, 42.47], [0.26, 3.49, 42.37], [-0.29, 8.7, 41.93], [2.56, 8.63, 41.82], [0.48, 0.97, 41.73], [-2.48, 8.94, 41.41], [0.29, 11.32, 41.29], [2.01, 4.78, 41.16], [-0.2, 5.31, 41.01], [3.32, 6.51, 40.63], [1.11, 7.05, 40.49], [-1.73, 6.95, 40.36], [1.04, 9.33, 40.23], [-1.92, 4.4, 39.92], [0.56, 3.2, 39.82], [-1.15, 9.58, 39.71], [2.86, 8.33, 39.27], [-4.15, 6.95, 39.17], [-0.14, 5.71, 38.73], [2.71, 5.63, 38.62], [0.63, 10.88, 38.52], [-2.34, 5.95, 38.21], [0.43, 8.33, 38.08], [-2.4, 8.23, 37.95], [-0.05, 2.32, 37.81], [-1.09, 9.97, 37.43], [1.26, 4.05, 37.29], [-1.58, 3.96, 37.15], [1.19, 6.34, 37.03], [2.79, 7.86, 36.71], [-3.85, 6.65, 36.62], [-1.01, 6.58, 36.51], [3.01, 5.34, 36.07], [0.56, 10.4, 35.97], [0.01, 2.71, 35.53], [-1.71, 9.09, 35.42], [0.79, 7.87, 35.3], [2.39, 9.4, 35.02], [0.57, 5.32, 34.85], [-2.23, 5.23, 34.75], [0.1, 12.23, 34.6], [-0.92, 6.98, 34.21], [-3.15, 7.51, 34.08], [3.13, 7.42, 33.97], [1.34, 3.34, 33.82], [2.91, 4.88, 33.54], [0.88, 10.11, 33.42], [-0.87, 3.46, 33.24], [-1.41, 8.78, 32.89], [0.73, 7.41, 32.63], [-4.39, 6.18, 32.33], [-1.52, 5.98, 32.3], [0.9, 4.83, 32.05], [2.54, 6.33, 31.68], [0.77, 2.3, 31.6], [2.44, 8.58, 31.18], [0.22, 9.38, 31.42], [-0.78, 3.9, 30.96], [-2.97, 4.54, 30.81], [-1.31, 10.83, 30.99], [-2.87, 6.87, 30.76], [-1.08, 8.02, 30.47], [1.35, 6.42, 29.8], [4.17, 6.63, 29.89], [-1.13, 5.68, 29.72]], "largest_force_eV_per_A": 0.059}, "notes_on_the_results": {"warnings": ["Alone, the slab of ScAuSn has states deep in its gap, as a face that isn't fully reconstructed does. Its bare levels, the dipole and the work may therefore be far from a real surface's, and so may the line-up where the crystals hardly bond.", "YF₃'s bare levels, and so the dipole, are those of its partly filled plane, and may be far from a real surface's. So may the line-up, where the crystals hardly bond.", "The joined cell has next to no gap in r²SCAN, so the offsets depend on how the states there are filled.", "The crystals have begun to react or mix, and the values include that. These atoms have lost at least half of their shortest bonds to their own crystal, and are bonded to the other: 1 F of YF₃ (from Y to Sc)."]}, "run_times": ["structure search with the learned potential PET-MAD and D3 (156 atoms): 435 s on 16 vCPUs (AMD EPYC).", "r²SCAN+rVV10 potentials and edges of a bulk crystal in our DFT code, 2 runs (3 to 16 atoms): 4 to 5 s each on 16 vCPUs (AMD EPYC).", "HSE06 band edges of a bulk crystal in our DFT code, 2 runs (3 to 16 atoms): 9 to 10 s each on 16 vCPUs (AMD EPYC, Intel Xeon).", "r²SCAN+rVV10 relaxation of a slab in our DFT code, 3 runs (60 to 156 atoms): 65 to 567 s each on 16 vCPUs (AMD EPYC, Intel Xeon).", "r²SCAN+rVV10 single point of a slab in our DFT code, 3 runs (60 to 156 atoms): 46 to 258 s each on 16 vCPUs (AMD EPYC, Intel Xeon)."]}